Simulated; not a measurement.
{"series": "Local modes of N on a site of O paired with another defect, in monoclinic ZrO₂", "what_changes": "the partner, with the pair's charge", "about": "These values are gathered from the members' own records, and the series may have further members that aren't given here. A pair of members is compared in the methods that have both. The methods disagree on it if two put it in opposite orders, each by more than any stated margin, and it's otherwise too close to tell if one is within that margin. Signs are counted likewise. A percentage is null where the mean size is within the margin. Agreement between methods doesn't show that they're right.", "quantities": [{"quantity": "the harmonic wavenumber of the highest local vibrational mode of the defect's light atoms and their neighbours, in cm⁻¹", "methods_and_checks": ["Plane-wave PAW DFT in VASP, by finite displacements, in cells of 64 to 224 sites. Each method relaxes the defect itself, on one fixed lattice. A mode counts as local only outside the host's phonon bands, so a defect with none may still vibrate faster than one whose mode lies in a gap between them. Another method's value is for the mode that is highest in r²SCAN, though it may not be that method's own highest. It's r²SCAN's value times their ratio, which may be from a smaller cell or fewer k-points. A small v is a vacancy. For modes of heavier atoms, r²SCAN passed a check against 45 measured lines in semiconductors, with none in an oxide. It found no mode for one. Its harmonic values of the rest were 2.0% off on average and 9% at worst, and its changes between defects in one host were 8% off, with the right sign in 269 of the 270 that were over 3%. HSE06 was about 2% off, and PBEsol and RPBE 3 to 4% too low."], "members": [{"member": "N_O–N_O(+1)", "note": "In r²SCAN it lies 41% above the host's phonon bands. The light atom with the largest share is N (50%), which is nearest to N at 1.35 Å and Zr at 2.22 Å.", "r²SCAN": 1140.0, "HSE06": 1194.0, "PBEsol": 1168.0, "RPBE": 1135.0}, {"member": "N_O–N_O(+2)", "note": "In r²SCAN it lies 81% above the host's phonon bands. The light atom with the largest share is N (50%), which is nearest to N at 1.26 Å and Zr at 2.28 Å. Its spin is undecided.", "r²SCAN": 1459.0, "HSE06": 1525.0, "PBEsol": 1463.0, "RPBE": 1437.0}, {"member": "N_O–N_O(+3)", "note": "In r²SCAN it lies 135% above the host's phonon bands. The light atom with the largest share is N (50%), which is nearest to N at 1.17 Å and Zr at 2.38 Å.", "r²SCAN": 1898.0, "HSE06": 1995.0, "PBEsol": 1848.0, "RPBE": 1836.0}, {"member": "N_O–N_O(+4)", "note": "In r²SCAN it lies 181% above the host's phonon bands. The light atom with the largest share is N (50%), which is nearest to N at 1.11 Å and Zr at 2.57 Å.", "r²SCAN": 2264.0, "HSE06": 2409.0, "PBEsol": 2173.0, "RPBE": 2171.0}, {"member": "Mg_Zr–N_O(+2)", "note": "In r²SCAN it lies 46% above the host's phonon bands. The light atom with the largest share is N (52%), which is nearest to O at 1.32 Å and O at 1.37 Å.", "r²SCAN": 1179.0, "HSE06": 1262.0, "PBEsol": 1159.0, "RPBE": 1132.0}, {"member": "Mg_Zr–N_O(+3)", "note": "In r²SCAN it lies 59% above the host's phonon bands. The light atom with the largest share is N (56%), which is nearest to O at 1.26 Å and O at 1.27 Å.", "r²SCAN": 1285.0, "HSE06": 1402.0, "PBEsol": 1258.0, "RPBE": 1229.0}, {"member": "Mg_Zr–N_O(0)", "note": "In r²SCAN it lies 29% above the host's phonon bands. The light atom with the largest share is N (56%), which is nearest to O at 1.38 Å and Zr at 2.23 Å.", "r²SCAN": 1044.0, "HSE06": 1125.0, "PBEsol": 1067.0, "RPBE": 1033.0}, {"member": "Al_Zr–N_O(+2)", "note": "In r²SCAN it lies 22% above the host's phonon bands. The light atom with the largest share is N (56%), which is nearest to O at 1.42 Å and O at 1.46 Å.", "r²SCAN": 985.0, "HSE06": 1040.0, "PBEsol": 977.0, "RPBE": 956.0}, {"member": "Al_Zr–N_O(+3)", "note": "In r²SCAN it lies 55% above the host's phonon bands. The light atom with the largest share is N (57%), which is nearest to O at 1.30 Å and O at 1.36 Å.", "r²SCAN": 1249.0, "HSE06": 1320.0, "PBEsol": 1217.0, "RPBE": 1204.0}, {"member": "N_O–Si_Zr(+2)", "note": "In r²SCAN it lies 31% above the host's phonon bands. The light atom with the largest share is N (50%), which is nearest to O at 1.37 Å and Si at 1.83 Å.", "r²SCAN": 1057.0, "HSE06": 1138.0, "PBEsol": 1084.0, "RPBE": 1039.0}, {"member": "N_O–Si_Zr(+3)", "note": "In r²SCAN it lies 25% above the host's phonon bands. The light atom with the largest share is N (58%), which is nearest to O at 1.41 Å and O at 1.45 Å.", "r²SCAN": 1011.0, "HSE06": 1066.0, "PBEsol": 997.0, "RPBE": 981.0}, {"member": "Cl_O–N_O(+3)", "note": "In r²SCAN it lies 25% above the host's phonon bands. The light atom with the largest share is N (55%), which is nearest to O at 1.38 Å and Zr at 2.16 Å.", "r²SCAN": 1010.0, "HSE06": 1078.0, "PBEsol": 1024.0, "RPBE": 992.0}, {"member": "Ca_Zr–N_O(+1)", "note": "In r²SCAN it lies 77% above the host's phonon bands. The light atom with the largest share is N (55%), which is nearest to O at 1.25 Å and Zr at 2.37 Å.", "r²SCAN": 1425.0, "HSE06": 1538.0, "PBEsol": 1407.0, "RPBE": 1374.0}, {"member": "Ca_Zr–N_O(+3)", "note": "In r²SCAN it lies 71% above the host's phonon bands. The light atom with the largest share is N (56%), which is nearest to O at 1.24 Å and O at 1.28 Å. Its form may be metastable in r²SCAN.", "r²SCAN": 1381.0, "HSE06": 1504.0, "PBEsol": 1365.0, "RPBE": 1338.0}, {"member": "N_O–Sc_Zr(+1)", "note": "In r²SCAN it lies 22% above the host's phonon bands. The light atom with the largest share is N (55%), which is nearest to O at 1.39 Å and Sc at 2.13 Å.", "r²SCAN": 983.0, "HSE06": 1052.0, "PBEsol": 1005.0, "RPBE": 969.0}, {"member": "N_O–Sc_Zr(+4)", "note": "In r²SCAN it lies 22% above the host's phonon bands. The light atom with the largest share is N (68%), which is nearest to O at 1.40 Å and O at 1.40 Å. Its form may be metastable in r²SCAN.", "r²SCAN": 986.0, "HSE06": 1038.0, "PBEsol": 968.0, "RPBE": 962.0}, {"member": "N_O–Ti_Zr(+2)", "note": "In r²SCAN it lies 25% above the host's phonon bands. The light atom with the largest share is N (54%), which is nearest to O at 1.37 Å and Ti at 2.02 Å.", "r²SCAN": 1011.0, "HSE06": 1077.0, "PBEsol": 1032.0, "RPBE": 999.0}, {"member": "N_O–Ti_Zr(+3)", "note": "In r²SCAN it lies 15% above the host's phonon bands. The light atom with the largest share is N (56%), which is nearest to O at 1.43 Å and O at 1.45 Å.", "r²SCAN": 926.0, "HSE06": 990.0, "PBEsol": 925.0, "RPBE": 902.0}, {"member": "N_O–Ti_Zr(+4)", "note": "In r²SCAN it lies 42% above the host's phonon bands. The light atom with the largest share is N (60%), which is nearest to O at 1.34 Å and O at 1.39 Å.", "r²SCAN": 1146.0, "HSE06": 1222.0, "PBEsol": 1128.0, "RPBE": 1113.0}, {"member": "Ga_Zr–N_O(+2)", "note": "In r²SCAN it lies 23% above the host's phonon bands. The light atom with the largest share is N (55%), which is nearest to O at 1.41 Å and O at 1.45 Å.", "r²SCAN": 989.0, "HSE06": 1047.0, "PBEsol": 981.0, "RPBE": 962.0}, {"member": "Ga_Zr–N_O(+3)", "note": "In r²SCAN it lies 54% above the host's phonon bands. The light atom with the largest share is N (56%), which is nearest to O at 1.30 Å and O at 1.36 Å.", "r²SCAN": 1245.0, "HSE06": 1330.0, "PBEsol": 1218.0, "RPBE": 1198.0}, {"member": "Ga_Zr–N_O(+4)", "note": "In r²SCAN it lies 81% above the host's phonon bands. The light atom with the largest share is N (57%), which is nearest to O at 1.23 Å and O at 1.26 Å. Its form may be metastable in r²SCAN.", "r²SCAN": 1455.0, "HSE06": 1576.0, "PBEsol": 1420.0, "RPBE": 1405.0}, {"member": "Ge_Zr–N_O(+1)", "note": "In r²SCAN it lies 7% above the host's phonon bands. The light atom with the largest share is N (53%), which is nearest to O at 1.49 Å and Ge at 1.88 Å.", "r²SCAN": 860.0, "HSE06": 925.0, "PBEsol": 873.0, "RPBE": 842.0}, {"member": "Ge_Zr–N_O(+3)", "note": "In r²SCAN it lies 24% above the host's phonon bands. The light atom with the largest share is N (55%), which is nearest to O at 1.40 Å and O at 1.44 Å.", "r²SCAN": 1000.0, "HSE06": 1059.0, "PBEsol": 987.0, "RPBE": 970.0}, {"member": "Ge_Zr–N_O(+4)", "note": "In r²SCAN it lies 57% above the host's phonon bands. The light atom with the largest share is N (56%), which is nearest to O at 1.29 Å and O at 1.35 Å.", "r²SCAN": 1267.0, "HSE06": 1355.0, "PBEsol": 1235.0, "RPBE": 1218.0}, {"member": "Ge_Zr–N_O(-1)", "note": "In r²SCAN no such mode was found."}, {"member": "N_O–Sr_Zr(+3)", "note": "In r²SCAN it lies 57% above the host's phonon bands. The light atom with the largest share is N (56%), which is nearest to O at 1.27 Å and O at 1.27 Å.", "r²SCAN": 1269.0, "HSE06": 1391.0, "PBEsol": 1239.0, "RPBE": 1208.0}, {"member": "N_O–Sr_Zr(-1)", "note": "In r²SCAN it lies 4% above the host's phonon bands, but so near them that the longest longitudinal optical waves, which the cell lacks, may reach it. The light atom with the largest share is N (57%), which is nearest to O at 1.52 Å and Zr at 2.08 Å.", "r²SCAN": 842.0, "HSE06": 904.0, "PBEsol": 860.0, "RPBE": 824.0}, {"member": "N_O–Y_Zr(+1)", "note": "In r²SCAN it lies 22% above the host's phonon bands. The light atom with the largest share is N (54%), which is nearest to O at 1.39 Å and Zr at 2.17 Å.", "r²SCAN": 986.0, "HSE06": 1058.0, "PBEsol": 1005.0, "RPBE": 970.0}, {"member": "N_O–Y_Zr(+3)", "note": "In r²SCAN it lies 39% above the host's phonon bands. The light atom with the largest share is N (61%), which is nearest to O at 1.35 Å and O at 1.37 Å.", "r²SCAN": 1122.0, "HSE06": 1195.0, "PBEsol": 1103.0, "RPBE": 1089.0}, {"member": "N_O–Y_Zr(+4)", "note": "In r²SCAN it lies 66% above the host's phonon bands. The light atom with the largest share is N (56%), which is nearest to O at 1.25 Å and O at 1.27 Å. Its form may be metastable in r²SCAN.", "r²SCAN": 1339.0, "HSE06": 1464.0, "PBEsol": 1322.0, "RPBE": 1296.0}, {"member": "N_O–Nb_Zr(0)", "note": "In r²SCAN no such mode was found."}, {"member": "La_Zr–N_O(0)", "note": "In r²SCAN it lies 3% above the host's phonon bands, but so near them that the longest longitudinal optical waves, which the cell lacks, may reach it. The light atom with the largest share is N (52%), which is nearest to O at 1.51 Å and Zr at 2.10 Å.", "r²SCAN": 830.0, "HSE06": 895.0, "PBEsol": 841.0, "RPBE": 809.0}, {"member": "Hf_Zr–N_O(+2)", "note": "In r²SCAN it lies 23% above the host's phonon bands. The light atom with the largest share is N (55%), which is nearest to O at 1.39 Å and Zr at 2.16 Å.", "r²SCAN": 991.0, "HSE06": 1063.0, "PBEsol": 1009.0, "RPBE": 976.0}, {"member": "Hf_Zr–N_O(+4)", "note": "In r²SCAN it lies 39% above the host's phonon bands. The light atom with the largest share is N (61%), which is nearest to O at 1.35 Å and O at 1.37 Å.", "r²SCAN": 1117.0, "HSE06": 1190.0, "PBEsol": 1100.0, "RPBE": 1086.0}, {"member": "N_O–Ta_Zr(-1)", "note": "In r²SCAN no such mode was found."}, {"member": "N_O–Ta_Zr(0)", "note": "In r²SCAN no such mode was found."}], "agreement": {"margin": 10.0, "all methods": {"on_each_member's_sign": {"agree": 33, "disagree": 0}, "on_each_pair's_order": {"agree": 486, "disagree": 6, "too_close_to_tell": 36}}, "HSE06 against r²SCAN": {"on_each_member's_sign": {"agree": 33, "disagree": 0}, "on_each_pair's_order": {"agree": 494, "disagree": 1, "too_close_to_tell": 33}, "mean_difference": 81.1, "mean_absolute_difference_as_percent_of_the_mean_size": 6.9, "mean_absolute_difference_in_changes_between_members_as_percent_of_their_mean_size": 9.2}, "PBEsol against r²SCAN": {"on_each_member's_sign": {"agree": 33, "disagree": 0}, "on_each_pair's_order": {"agree": 494, "disagree": 3, "too_close_to_tell": 31}, "mean_difference": -8.88, "mean_absolute_difference_as_percent_of_the_mean_size": 1.9, "mean_absolute_difference_in_changes_between_members_as_percent_of_their_mean_size": 9.6}, "RPBE against r²SCAN": {"on_each_member's_sign": {"agree": 33, "disagree": 0}, "on_each_pair's_order": {"agree": 494, "disagree": 0, "too_close_to_tell": 34}, "mean_difference": -33.2, "mean_absolute_difference_as_percent_of_the_mean_size": 2.8, "mean_absolute_difference_in_changes_between_members_as_percent_of_their_mean_size": 7.1}}}]}